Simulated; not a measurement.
{"formula": "Ca2Mn2P2N", "space_group": "C2/m", "property": "magnetic ordering temperature, exchange couplings and magnons", "method": {"name": "r²SCAN linear response, with a classical Monte Carlo", "program": "The DFT code and UppASD 6.0.2"}, "notes": ["The spins are turned slightly, with all the electrons free to relax, and the energy is mapped on E = −Σ J e·e over pairs of unit vectors, so a positive J favours parallel spins.", "The Curie–Weiss temperature is much rougher than an ordering temperature, and can have the wrong sign where couplings compete.", "A coupling's neighbours are the number of such pairs that an atom of its first site has, on average.", "The remaining notes are on the crystal's structure and ground state.", "r²SCAN can give a metal moments that are too large, or that the real one lacks, and can choose the wrong order."], "caution": "Some of these results are doubtful; see the notes after them.", "structure": {"cell": {"a": 11.192, "b": 3.704, "c": 6.81, "beta": 122.34}, "sites": [["Ca", "4i", 0.4434, 0, 0.7042], ["Mn", "4i", 0.1859, 0, 0.0707], ["P", "4i", 0.1802, 0, 0.7128], ["N", "2a", 0, 0, 0]], "relaxed_in": "r²SCAN", "starting_structure": "a guess, made by putting other elements into a known structure and scaling its cell"}, "values": {"neel_temperature_K": 751, "mean_field_temperature_K": 1460, "curie_weiss_temperature_K": -1230, "model_keeps_the_order": true, "magnon_bandwidth_meV": 233, "fastest_magnon_speed_km_per_s": 77, "slowest_magnon_speed_km_per_s": 33, "mean_spins_with_what_they_induce_μB": {"Mn": 3.39}, "chief_couplings": [{"pair": "Mn–Mn", "distance_Å": 2.81, "neighbours": 2, "spins": "opposed", "J_meV": -142.2}, {"pair": "Mn–Mn", "distance_Å": 3.7, "neighbours": 2, "spins": "parallel", "J_meV": -6.3}, {"pair": "Mn–Mn", "distance_Å": 3.74, "neighbours": 1, "spins": "opposed", "J_meV": -91.4}, {"pair": "Mn–Mn", "distance_Å": 5.89, "neighbours": 4, "spins": "parallel", "J_meV": -3.8}, {"pair": "Mn–Mn", "distance_Å": 6.3, "neighbours": 1, "spins": "parallel", "J_meV": 34.5}, {"pair": "Mn–Mn", "distance_Å": 6.35, "neighbours": 4, "spins": "opposed", "J_meV": 8.1}, {"pair": "Mn–Mn", "distance_Å": 7.3, "neighbours": 2, "spins": "parallel", "J_meV": 9.5}]}, "ground_state": {"method": "r²SCAN", "program": "dft", "energy_above_hull_meV_per_atom": 3, "magnetic_order": "antiferromagnetic"}, "notes_on_the_results": {"notes": ["In this calculation it is a metal.", "All of one atom's couplings add up to: Mn +378 meV. In such a sum each counts as positive where it favours this order. The model fades them out between 12 and 24 Å, and each sum is of the faded ones, though the chief couplings are given whole. In the model, parallel spins lie 348 meV per spin above this order, with the structure held.", "In the model this order is stable against every small turn, so no spiral, canting or other order lies lower.", "The magnons are from linear spin-wave theory without anisotropy. The higher magnons would be broadened by the electrons' spin flips.", "The response is on a k-mesh of 432 points, with a smearing of 0.1 eV.", "A metal's distant couplings converge slowly. In our test on 142 metals of up to 16 atoms, by the force theorem, a k-mesh 1.5 times as fine, with the couplings faded out by 36 Å, changed the mean-field temperature by a median 1%. It changed those stiffnesses and magnon speeds that we would give as values by a median 3%, and one in ten by over 14%, and it reversed the order's stability against small turns in 9 of the metals."]}, "run_times": {"this_property": ["r²SCAN single point (14 atoms, 80 k-points, spin-polarised, light settings): 19 s on 4 vCPUs (AMD EPYC).", "r²SCAN single point with exchange couplings (14 atoms, 432 k-points, spin-polarised): 12 min on 16 vCPUs (Intel Xeon).", "UppASD, classical Heisenberg Monte Carlo temperature scan with the model's ground state and spin waves (4 spins and 1,914 couplings per cell, supercells of some thousands of spins): 11 min on 2 vCPUs (AMD EPYC).", "Together these used 3.5 vCPU-hours."]}}